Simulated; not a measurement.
{"formula": "Nb3AtBr7", "space_group": "P3m1", "property": "altermagnetism and spin splitting", "method": {"name": "r²SCAN+rVV10", "program": "dft", "known_error": "Its classing of a given order agreed with a second analysis for all 137 antiferromagnets in our tests, so it is as sure as the calculated order and structure."}, "notes": ["The values leave out spin–orbit coupling.", "The remaining notes are on the crystal's structure and ground state.", "Nearly all the compounds of At from which the hull is built are copies of like elements' compounds, so a missing competing phase is likelier than usual.", "Spin–orbit coupling, left out unless a result names it, is strong in At. In our r²SCAN tests it raised four astatides' formation energies by 0.2 eV per At atom, lowered KAtF₄'s by as much, and narrowed the astatides' gaps by up to 0.9 eV.", "r²SCAN+rVV10 can choose the wrong magnetic order, or give one to a crystal that really has none."], "caution": "The crystal's structure or ground state is in some doubt; see the notes after the results.", "values": {"is_altermagnet": false, "largest_spin_moment_within_a_sphere_μB": 0.18}, "structure": {"cell": {"a": 7.153, "c": 7.057}, "sites": [["Nb", "3d", 0.1348, 0.8652, 0], ["At", "1a", 0, 0, 0.323], ["Br", "1b", "1/3", "2/3", 0.7963], ["Br", "3d", 0.502, 0.498, 0.1997], ["Br", "3d", 0.8325, 0.1675, 0.7532]], "relaxed_in": "r²SCAN+rVV10", "starting_structure": "a guess, made by putting other elements into another crystal's structure, with its cell estimated from like compounds, by learned potentials and a fit to DFT's volumes"}, "ground_state": {"method": "r²SCAN+rVV10", "program": "dft", "energy_above_hull_meV_per_atom": 14, "magnetic_order": "antiferromagnetic"}, "notes_on_the_results": {"notes": ["In the calculated order, spins are parallel out to 6.23 Å, and opposed in all of the Nb–Nb pairs at 7.06 Å and in none at 7.15 Å. The real crystal's pattern can be another.", "It isn't an altermagnet, since a translation takes one spin's atoms to the other's, which makes the two spins' bands the same at every k-point. None of the orders that were searched is one.", "The remaining notes are on the crystal's structure and ground state.", "One compound that might be among its lowest competing phases, Nb₆At₁₁ (structure by analogy, space group Pccn, with 68 atoms in its primitive cell), went uncalculated, so the energy above the hull may be too low.", "Where a spin is spread over several atoms, as here, the gap in r²SCAN+rVV10 was typically about half of HSE06's in our tests."]}}